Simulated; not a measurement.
{"film": "amorphous In–Ga–Sn oxide (In:Ga:Sn = 4:1:1)", "defect": "an oxygen vacancy", "series": "Oxygen vacancies in amorphous In–Ga–Sn oxide (In:Ga:Sn = 4:1:1), from site to site", "method": "Plane-wave PAW DFT in our DFT code, at the one k-point (¼, ¼, ¼) and at the film's own fixed lattice. r²SCAN found the structures, with the middle of a smooth cutoff at 330 eV in the searches and then at 540 eV. HSE06, DD-PBE0 and HISS are single points at those structures, at 510 eV. DD-PBE0 has 1/ε∞ = 0.254 of exact exchange, by the film's calculated ε∞, and HISS is a double range-separated hybrid. An even number of electrons was relaxed without spin, and then tested for a lower magnetic state in r²SCAN, but in the hybrids only at saddles with a narrow gap. \"HSE06, relaxed\" is no single point, but has each structure converged again in HSE06. At each charge DFT relaxed starting structures about the site, and for a full shell that stayed there a learned potential proposed more. The lowest form at the site was taken, which needn't be the lowest in the cell. Where hops were searched, it then settled, step by step, into any lower minimum that it reaches with its electrons kept, either over less than 0.2 eV or, if that minimum is no hop away, by a way no higher than its lowest hop. Values are for the settled form unless they say otherwise. A vacancy lies at that O site of the perfect film which is left over when all O are matched to those by the least movement, so it can move while trapped electrons stay on some of the same metals. An ionised one often settles at another site, and its main level then includes that move. Annealing, which wasn't done, would let an ionised one find lower sites and the glass close up further about it, and so raise its levels. Where no other start held two electrons, some moved metals or an O by 1 to 3 Å to make room for them, and how fast such a form arises is unknown. A hop moves an O or H by over 1.5 Å to another site, or changes what an H is bonded to. It keeps any trapped electrons at every minimum and saddle on its way, and in r²SCAN has a barrier back of at least 0.15 eV. Its barrier is r²SCAN's highest saddle over the start, with no zero-point energy or correction for images. Where it has several, those within 0.1 eV of that one were tested too, and some lower ones, as where its prefactor is large. Its rate adds the waiting time over any of them that lengthens the wait by a quarter or more in some method. An untested one may still be the slowest. A rate is along that one way, and counts no time in any minimum but the start. A hop's end may fall further. A single hop may be undone, so these aren't the activation energies of diffusion. Climbing-image nudged elastic bands (NEBs) ran towards the likeliest neighbouring minima. A saddle was sought at each hump, and any that converged was relaxed down both sides, until saddles, or NEBs with no hump, joined the two ends, or a few rounds had run. The lowest hops found are given, with each sort of end in turn. Rates are from harmonic transition-state theory with quantum modes and no thermal expansion, times Skodje and Truhlar's tunnelling factor for a parabolic barrier. A prefactor is one saddle's rate divided by exp(−barrier/kT), so it includes the zero-point energy, which the barrier leaves out. Every method's rate has r²SCAN's prefactor, in which any other mode within 15 cm⁻¹ of zero counts as 15. The modes are the whole cell's, at the lower cutoff. Structures and charges are r²SCAN's. A metal counts as bonded to O and to H within 2.65 and 2.45 Å for In, 2.35 and 2.2 Å for Ga and 2.6 and 2.35 Å for Sn. A bond to O is broken or made if it passes that by 0.15 Å on both sides. Coordinates are in Å from the O, the vacant site, the H or the middle of two H.", "film's_making": "The film is modelled by 6 cubic and periodic cells of 155 atoms, with no surface and no hydrogen of their own. They're fully oxidised (In at +3, Ga at +3, Sn at +4), so no cation dopes them, and they have no carriers. A learned potential cooled each from a melt, at 30 K/ps from 1,900 to 700 K, at no pressure. Its cations began mixed at random, and cells so small can't show whether they would separate. r²SCAN relaxed the cells to zero pressure, though a cube keeps a shear stress, mostly of 1 to 2 GPa, and aged them: it put a vacancy (neutral, and +2) or a proton at each O, or a hydride beside each metal atom, relaxed, undid that and relaxed again, and kept forms that were over 0.04 eV lower with no O–O or metal–metal bond. A wider search can still find lower ones. A sputtered or ALD film isn't made so, and its structure may differ.", "known_errors": "A random sample of defects was repeated, across some tens of amorphous oxides of In or Sn with various other cations. At the same structures, 55 r²SCAN barriers differed in VASP by 0.04 eV (root mean square; 5% of their mean). Against the RPA at the same structures, 227 barriers differed by 14% of their mean in r²SCAN, 8% in HSE06, 7% in DD-PBE0 and 18% in HISS (root mean squares). On average r²SCAN's were 7% lower, and HISS's 7% higher. The following tests are of the same methods in amorphous In–Ga–Zn oxides, and not in this film. At 34 sites r²SCAN's search was repeated with twice the effort and another seed. Of their 50 lowest barriers, 37 stayed within 0.05 eV. The rest moved by a median of 24%, and three several-fold, mostly as the defect began in another form. At the full cutoff and with opposite finite differences, 12 hops' r²SCAN prefactors moved by 0.08 of a decade (root mean square; 20%), but the harmonic approximation itself wasn't tested. Converged again in cells eight times as large, in r²SCAN at the lower cutoff, 61 barriers moved by 0.10 eV (root mean square; 12% of their mean), and most where the defect rearranges the film widely. Nine more had saddles whose filled level lay over r²SCAN's conduction edge or within 0.3 eV of it, and at least four of those ionised. Even with their electrons kept at the defect, the nine fell by 25% on average (17% in HSE06 at those structures), and two by over 75%. ", "lab_check": "Nothing that this method gives for defects in this film has been checked against measurements. Against six measured amorphous oxides with Sn or Mg, HSE06's gaps were on average 31% too narrow, and HISS's and DD-PBE0's 12 and 15% off (root mean squares). What follows is of the same method in oxides of In, Ga and Zn alone. We found no measured barrier or rate that is known to be this defect's, so these values are unchecked. Models of films' anneals and transistors' drift that were built on like calculations have missed their tests against measurements.", "cell": {"atoms": "In40 Ga10 Sn10 O95", "side_Å": 12.57, "film's_density_g/cm³": 6.61}, "site": "cell 6, site 76 (In2Sn), an O that was chosen at random, apart from its cell's others, but its defect then led to a lower form of the cell, in which it needn't be a typical one", "charges": [{"charge": "+2", "start": {"vacant_O_site_in_the_perfect_film": {"its_metals_(and_how_many_O_each_has)": "Sn at 2.02 Å (6 O), In at 2.08 Å (5 O), In at 2.17 Å (6 O)", "Bader_charge_e": -1.29, "electron's_potential_energy_over_the_mean_at_O_eV": 0.07}}, "search": "13 relaxations at neighbouring places, 28 NEBs and 27 saddles", "hops": [{"hop": "the vacancy moves", "saddles_on_the_way": 2, "at_the_highest": "a rearrangement on the way", "film's_change": {"furthest_move": "O by 1.85 Å", "move_over_0.5_Å": "18 O, 6 In, 3 Ga and 1 Sn", "bonds_broken": "12 In–O, 4 Ga–O and 1 Sn–O", "bonds_made": "13 In–O and 2 Ga–O"}, "saddle": {"its_unstable_mode_moves_most": "O", "moving_O's_metals": "Sn at 1.96 Å (6 O), Sn at 2.02 Å (6 O)", "atoms_within_3.5_Å_of_the_moving_O_xyz": "O 0.00 0.00 0.00; Sn 1.68 -0.74 0.69; Sn -1.94 -0.54 -0.10; O -2.16 1.62 -0.26; In -0.61 2.68 0.39; O 2.67 0.94 0.26; O -1.83 -0.15 -2.19; O 0.47 2.52 -1.35; O 0.28 -0.79 2.84; In -0.45 1.25 -2.67; O -2.37 -0.34 1.82; O 2.43 -1.35 -1.31; O 1.45 -2.69 1.02", "imaginary_wavenumber_cm⁻¹": 78}, "end": {"metals_about_the_emptied_site": "In2Sn"}, "end_over_the_start_eV": {"r²SCAN": -1.37, "HSE06": -1.14, "DD-PBE0": -1.15, "HISS": -1.06, "HSE06, relaxed": -1.14}, "barrier_eV": {"r²SCAN": 0.5, "HSE06": 0.72, "DD-PBE0": 0.72, "HISS": 0.96, "HSE06, relaxed": 0.71}, "barrier's_range_across_methods": {"eV": 0.45, "percent_of_their_mean": 63}, "zero-point_change_eV": -0.1, "other_saddles_that_slow_it": [{"over_r²SCAN's_highest_eV": {"r²SCAN": -0.21, "HSE06": -0.27, "DD-PBE0": -0.27, "HISS": -0.31}, "imaginary_wavenumber_cm⁻¹": 50, "zero-point_change_eV": -0.08, "prefactor_THz": {"100 °C": 320.0, "250 °C": 250.0, "400 °C": 220.0}}], "rates": {"100 °C": {"prefactor_THz": 3800.0, "log10_of_the_rate_per_second": {"r²SCAN": 8.8, "HSE06": 5.8, "DD-PBE0": 5.8, "HISS": 2.7, "HSE06, relaxed": 6.0}, "range_in_decades": 6.1}, "250 °C": {"prefactor_THz": 2800.0, "log10_of_the_rate_per_second": {"r²SCAN": 10.5, "HSE06": 8.5, "DD-PBE0": 8.5, "HISS": 6.2, "HSE06, relaxed": 8.6}, "range_in_decades": 4.3}, "400 °C": {"prefactor_THz": 2400.0, "log10_of_the_rate_per_second": {"r²SCAN": 11.5, "HSE06": 9.9, "DD-PBE0": 9.9, "HISS": 8.2, "HSE06, relaxed": 10.0}, "range_in_decades": 3.3}}, "notes": ["Its prefactor is unusually large, as the modes are much softer at the saddle. The harmonic rate may be too high.", "Its rates count the other saddle given too, while the barrier and the prefactor beside them are those of r²SCAN's highest alone. A height over it is from single points at both saddles, as the search left them, with spin tested only at a narrow gap. Relaxed HSE06 takes HSE06's."]}, {"hop": "the vacancy moves", "saddles_on_the_way": 3, "film's_change": {"furthest_move": "O by 2.95 Å", "move_over_0.5_Å": "19 O, 4 In and 3 Sn", "bonds_broken": "10 In–O, 3 Ga–O and 3 Sn–O", "bonds_made": "13 In–O, 1 Ga–O and 2 Sn–O"}, "saddle": {"its_unstable_mode_moves_most": "O", "moving_O's_metals": "Sn at 1.99 Å (5 O), In at 2.08 Å (4 O), In at 2.36 Å (6 O)", "atoms_within_3.5_Å_of_the_moving_O_xyz": "O 0.00 0.00 0.00; Sn 1.34 -1.38 -0.52; In -0.77 1.74 -0.85; In 0.01 0.28 2.35; O -0.33 -1.72 2.09; O -1.63 1.57 1.81; O 2.80 -0.06 -0.83; O -2.63 -1.11 0.60; Sn -2.40 -1.36 -1.30; O -2.38 0.75 -1.83; O 0.11 1.66 -2.71; O 2.51 -1.79 1.09; O 0.88 -3.29 -0.28; O 0.92 2.17 2.50", "imaginary_wavenumber_cm⁻¹": 69}, "end": {"metals_about_the_emptied_site": "InSn2"}, "end_over_the_start_eV": {"r²SCAN": 0.59, "HSE06": 0.96, "DD-PBE0": 0.96, "HISS": 1.32, "HSE06, relaxed": 0.99}, "barrier_eV": {"r²SCAN": 0.85, "HSE06": 1.13, "DD-PBE0": 1.13, "HISS": 1.4, "HSE06, relaxed": 1.1}, "barrier's_range_across_methods": {"eV": 0.55, "percent_of_their_mean": 49}, "zero-point_change_eV": -0.11, "rates": {"100 °C": {"prefactor_THz": 53000.0, "log10_of_the_rate_per_second": {"r²SCAN": 5.2, "HSE06": 1.5, "DD-PBE0": 1.5, "HISS": -2.2, "HSE06, relaxed": 1.8}, "range_in_decades": 7.5}, "250 °C": {"prefactor_THz": 39000.0, "log10_of_the_rate_per_second": {"r²SCAN": 8.4, "HSE06": 5.7, "DD-PBE0": 5.7, "HISS": 3.1, "HSE06, relaxed": 6.0}, "range_in_decades": 5.3}, "400 °C": {"prefactor_THz": 34000.0, "log10_of_the_rate_per_second": {"r²SCAN": 10.2, "HSE06": 8.1, "DD-PBE0": 8.1, "HISS": 6.0, "HSE06, relaxed": 8.3}, "range_in_decades": 4.1}}, "notes": ["Its prefactor is unusually large, as the modes are much softer at the saddle. The harmonic rate may be too high, or another of its saddles may limit it."]}, {"hop": "the vacancy moves", "saddles_on_the_way": 2, "film's_change": {"furthest_move": "O by 2.26 Å", "move_over_0.5_Å": "10 O, 2 In and 1 Sn", "bonds_broken": "6 In–O, 2 Ga–O and 2 Sn–O", "bonds_made": "9 In–O, 1 Ga–O and 1 Sn–O"}, "saddle": {"its_unstable_mode_moves_most": "O", "moving_O's_metals": "In at 2.06 Å (4 O), In at 2.13 Å (6 O), In at 2.18 Å (5 O)", "atoms_within_3.5_Å_of_the_moving_O_xyz": "O 0.00 0.00 0.00; In -0.35 0.59 -1.94; In 0.25 -1.16 1.77; In 0.31 1.99 0.84; O 0.89 0.85 2.41; O 0.46 2.45 -1.16; O 0.53 -2.98 0.67; O -1.70 2.30 1.39; O -2.02 -1.30 2.10; O -1.79 -0.67 -2.67; O -2.04 -2.55 -0.53; Sn -2.57 0.58 2.15; Sn 1.70 -2.77 -1.00", "imaginary_wavenumber_cm⁻¹": 19}, "end": {"metals_about_the_emptied_site": "In3Sn"}, "end_over_the_start_eV": {"r²SCAN": 0.55, "HSE06": 0.81, "DD-PBE0": 0.81, "HISS": 1.03, "HSE06, relaxed": 0.78}, "barrier_eV": {"r²SCAN": 1.0, "HSE06": 1.27, "DD-PBE0": 1.28, "HISS": 1.54}, "barrier's_range_across_methods": {"eV": 0.53, "percent_of_their_mean": 42}, "zero-point_change_eV": -0.09, "rates": {"100 °C": {"prefactor_THz": 91.0, "log10_of_the_rate_per_second": {"r²SCAN": 0.4, "HSE06": -3.3, "DD-PBE0": -3.3, "HISS": -6.8}, "range_in_decades": 7.2}, "250 °C": {"prefactor_THz": 65.0, "log10_of_the_rate_per_second": {"r²SCAN": 4.1, "HSE06": 1.5, "DD-PBE0": 1.5, "HISS": -1.0}, "range_in_decades": 5.1}, "400 °C": {"prefactor_THz": 56.0, "log10_of_the_rate_per_second": {"r²SCAN": 6.2, "HSE06": 4.2, "DD-PBE0": 4.2, "HISS": 2.3}, "range_in_decades": 4.0}}, "notes": ["At the saddle, a run in relaxed HSE06 failed."]}]}, {"charge": "0", "start": {"vacant_O_site_in_the_perfect_film": {"its_metals_(and_how_many_O_each_has)": "Sn at 2.02 Å (6 O), In at 2.08 Å (5 O), In at 2.17 Å (6 O)", "Bader_charge_e": -1.29, "electron's_potential_energy_over_the_mean_at_O_eV": 0.07}, "trapped_electrons": {"of_the_highest_filled_level": "Sn with 4 O has 17% (and gains 0.74 e), In with 4 O has 16% (and gains 0.44 e)", "closest_of_those_metals": "Sn–In at 3.02 Å, against 3.54 in the perfect film"}}, "search": "14 relaxations at neighbouring places, 16 NEBs and 17 saddles", "ionising": "It can give electrons to the conduction band. In r²SCAN the lowest such way found has its top 0.29 eV over the start. That is only an upper bound, and has no rate, since the band lies well over its true edge at this k-point.", "hops": "None with a converged saddle and its electrons trapped all the way was found within about 3.5 eV, which doesn't show that there is none.", "notes": ["The search went on past any minimum in which its electrons stayed on the same two metals, or in the same lone pair of a Sn, Sb or Ge, and counted that as its own site."]}], "note_on_the_runs": "A run of rough relaxations has up to four, with the time of all and the steps of the longest.", "run_times": ["rough r²SCAN relaxations of a search, in our DFT code, 19 runs (154 atoms): 218 to 1,972 s each on 4 vCPUs (AMD EPYC, Intel Xeon).", "rough r²SCAN bands, with their saddles and descents, in our DFT code, 119 runs (154 atoms): 179 to 5,432 s each on 4 vCPUs (AMD EPYC, Intel Xeon).", "r²SCAN saddle search and single point, in our DFT code, 4 runs (154 atoms): 281 to 924 s each on 8 vCPUs (AMD EPYC, Intel Xeon).", "single points in HSE06, DD-PBE0, HISS, with the search for lower states, in our DFT code, 6 runs (154 atoms): 39 to 53 s each on one H100.", "HSE06 saddle search and single point, in our DFT code, 2 runs (154 atoms): 37 to 40 s each on one H100.", "r²SCAN relaxation and single point, in our DFT code, 3 runs (154 atoms): 216 to 499 s each on 8 vCPUs (Intel Xeon).", "HSE06 relaxation and single point, in our DFT code, 3 runs (154 atoms): 22 to 25 s each on one H100.", "the whole cell's rough r²SCAN force constants, by finite differences, in our DFT code, 3 runs (154 atoms): 157 to 194 s each on one H100.", "the whole cell's rough r²SCAN force constants, by finite differences, in our DFT code, 2 runs (154 atoms): 2,666 to 6,784 s each on 16 vCPUs (AMD EPYC, Intel Xeon).", "single points in r²SCAN, HSE06, DD-PBE0, HISS, with the search for lower states, in our DFT code, 3 runs (154 atoms): 47 to 60 s each on one H100."]}